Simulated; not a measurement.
{"title": "Diffusion of Pt through IrSi, as an interstitial", "series": ["Guests in IrSi, between the sites", "Pt in silicides, between the sites"], "method": "Plane-wave PAW DFT in our DFT code, in a neutral periodic cell of the ideal crystal, of fixed size, at 0 K, with no zero-point energy or spin–orbit coupling. The learned potential PET-OMat-S 1.0 proposed starting structures, and gives none of the values. r²SCAN relaxed them with quicker settings: a 2×2×2 k-mesh, a smearing of 0.2 eV, coarser grids, larger cores for a host's late metals, and plane waves that fade out around 390 eV. r²SCAN's energies are single points at those structures, on a 6×6×5 mesh (interpolated from a coarser one) with that cutoff at 570 eV and a search for lower electronic and magnetic states, and are extrapolated from a smearing of 0.1 eV to none. PBEsol, RPBE and optB86b-vdW gave single points on the coarse mesh, with spin only where r²SCAN has moments and with those structures stretched to each one's own lattice, and take r²SCAN's correction for the mesh.", "search": "The potential found 24 forms and tried 83 paths between them. r²SCAN then made 23 relaxations, screened the saddles that could matter by single points, and made 9 climbing-image elastic bands, from bent starts. No saddle's vibrations were calculated. The search lets the guest push out a host atom that stays near, but adds no other defect to the ideal crystal. This is diffusion through the perfect lattice, while in a real film grain boundaries are often much faster.", "definitions": "The migration barrier is the highest saddle of the lowest path found on which the guest can travel without end, over the defect's lowest form. The highest saddle over the guest's own element is the solution energy plus the barrier. The guest comes from face-centred cubic Pt. A relaxation volume is by how much the defect would swell the crystal at a fixed shape (which the bulk modulus also assumes), and directions are on the conventional cell's three axes.", "known_errors": "Interstitials' barriers in compounds haven't been checked against measurements. In tests, a final mesh 1.6 times as dense moved 9 barriers by 0.01 eV on average (0.4% of their size, and 0.03 eV at most), and 21 vacancies' formation energies by 0.03 eV on average (1.4% of their size, and 0.13 eV at most). Cells of twice the size moved 14 barriers by 0.09 eV on average (3.0% of their size, and 0.39 eV at most), and 12 vacancies' formation energies by 0.07 eV on average (2.3% of their size, and 0.29 eV at most). VASP in our DFT code's place moved 7 barriers by 0.01 eV on average (0.3% of their size, and 0.02 eV at most), and 4 vacancies' formation energies by 0.01 eV on average (0.3% of their size, and 0.02 eV at most). The search can miss a lower path or form. Of 53 routes that a test searched again, twice as hard and with other potentials, 4 ended with a saddle or a resting form over 0.1 eV lower, and 2 with one that much higher, by up to 23% of the barrier. ", "host": {"name": "IrSi", "structure": "MnP type", "space_group": "Pnma (62)", "r²SCAN lattice constants, Å": [5.54, 3.259, 6.265], "r²SCAN bulk modulus, GPa": 242, "supercell": "96 sites, at least 11.61 Å from their images", "formation energy, eV per atom": {"r²SCAN": -0.73, "PBEsol": -0.73, "RPBE": -0.66, "optB86b-vdW": -0.65}, "r²SCAN mean Bader charges, e": {"Ir": -1.32, "Si": 1.32}, "r²SCAN chemical potentials, in eV from the pure elements'": {"Ir-rich": {"Ir": 0.0, "Si": -1.46}, "Si-rich": {"Ir": -1.46, "Si": 0.0}}}, "values": {"migration barrier, eV": {"r²SCAN": 1.73, "PBEsol": 1.48, "RPBE": 1.64, "optB86b-vdW": 1.72}, "solution energy, eV": {"r²SCAN": 1.79, "PBEsol": 1.84, "RPBE": 1.57, "optB86b-vdW": 1.6}, "highest saddle over the guest's own element, eV": {"r²SCAN": 3.51, "PBEsol": 3.32, "RPBE": 3.21, "optB86b-vdW": 3.32}, "directions": "That barrier is for travel along [0 1 0] or any equivalent.", "migration barrier in all three dimensions, eV": {"r²SCAN": 2.46, "PBEsol": 2.43, "RPBE": 2.33, "optB86b-vdW": 2.41}, "with the guest never resting on a host atom's site": {"lowest such form over the lowest of all, eV": {"r²SCAN": 0.57, "PBEsol": 0.46, "RPBE": 0.55, "optB86b-vdW": 0.55}, "migration barrier from that form, eV": {"r²SCAN": 1.55, "PBEsol": 1.5, "RPBE": 1.39, "optB86b-vdW": 1.49}}, "agreement": "r²SCAN, PBEsol, RPBE and optB86b-vdW put the migration barrier from 1.48 to 1.73 eV, a spread of 14% of r²SCAN's value."}, "rates": {"about": "Each is log₁₀ of a rate in s⁻¹, as ν exp(−E/kT) with that functional's energy. ν is 3 THz, the frequency in a sine-shaped well of the limiting hop's r²SCAN height, length and mass. That leaves out the entropy and the number of equivalent hops, which can add two or more decades, and an error of 0.1 eV is 0.75 decades at 400 °C.", "one interstitial's passages over the highest saddle": {"100 °C": {"r²SCAN": -10.9, "PBEsol": -7.5, "RPBE": -9.7, "optB86b-vdW": -10.7}, "400 °C": {"r²SCAN": -0.5, "PBEsol": 1.4, "RPBE": 0.2, "optB86b-vdW": -0.4}, "800 °C": {"r²SCAN": 4.4, "PBEsol": 5.5, "RPBE": 4.8, "optB86b-vdW": 4.4}}}, "the lowest form, in r²SCAN": {"form": "The guest is on a site of Ir, 0.2 Å from its centre. An atom of Ir (2.8 Å from the guest) lies off the sites, 2.25 Å from an atom of Si.", "guest's nearest atoms' distances, Å": {"Si": [2.43, 2.52, 2.52, 2.69, 2.7, 2.97], "Ir": [2.77, 2.81, 2.88, 2.96, 2.96]}, "guest's Bader charge, e": -0.76, "guest's Bader volume, Å³": 18.7, "guest's moment, μB": 0.0, "relaxation volume, Å³": 20.6, "atoms around the guest (x y z from it, Å)": "Si -1.76 0.00 -1.68; Si 1.79 -1.63 -0.71; Si 1.79 1.63 -0.71; Si -0.98 1.99 1.54; Si -0.97 -1.99 1.54; Ir -0.99 0.00 2.59; Ir -2.74 0.00 0.62; Ir 2.78 0.00 0.76; Ir 0.05 1.75 -2.38; Ir 0.05 -1.75 -2.39; Si 1.31 0.00 2.66; Ir 0.11 3.46 0.15; Ir 0.11 -3.46 0.15"}, "the highest saddle, in r²SCAN": {"on a hop in which": "the guest moves 1.66 Å and an atom of Si moves 1.28 Å", "guest's nearest atoms' distances, Å": {"Si": [2.24, 2.32, 2.66, 2.74], "Ir": [2.58, 2.6, 2.7, 2.74]}, "guest's Bader charge, e": -1.12, "guest's Bader volume, Å³": 18.3, "guest's moment, μB": 0.0, "relaxation volume, Å³": 18.4, "atoms around the guest (x y z from it, Å)": "Si -0.39 0.53 -2.14; Si 2.00 -1.05 0.57; Ir 0.86 0.75 2.32; Ir -2.06 0.63 1.47; Si 1.72 1.99 0.36; Ir 0.85 -1.50 -2.07; Ir -1.94 -1.28 -1.45; Si -0.18 -2.72 -0.33; Si -0.87 -1.00 2.84; Ir 0.88 2.47 -1.93; Ir -1.90 2.29 -1.38; Ir 0.84 -2.75 1.90; Ir -1.95 -2.54 1.34"}, "path": {"about": "Energies here are r²SCAN's with the quicker settings, over form A, which is the lowest with the final ones. These hops can be repeated without end, and each round advances the guest by 3.26 Å along [0 1 0] on average.", "forms": {"A": {"energy, eV": 0.0, "form": "The guest is on a site of Ir, 0.2 Å from its centre. An atom of Ir (2.8 Å from the guest) lies off the sites, 2.25 Å from an atom of Si."}, "B": {"energy, eV": 0.56, "form": "The guest lies off the sites, 1.73 Å from the nearest. Empty or shared site: Si (1.7 Å from the guest). An atom of Si lies off the sites, 2.27 Å from the guest."}, "C": {"energy, eV": 1.37, "form": "The guest is on a site of Si, 0.28 Å from its centre. An atom of Si lies off the sites, 2.26 Å from the guest."}}, "hops": [{"from": "B", "to": "C", "in which": "the guest moves 1.66 Å and an atom of Si moves 1.28 Å", "top, eV": 1.68}, {"from": "C", "to": "B", "in which": "the guest moves 1.66 Å and an atom of Si moves 1.28 Å", "top, eV": 1.68}, {"from": "B", "to": "B", "in which": "an atom of Si moves 0.79 Å and an atom of Si moves 0.79 Å", "top, eV": 0.69}]}, "run_times": ["r²SCAN relaxation of the perfect supercell, in our DFT code (96 atoms): 40 s on 16 vCPUs (AMD EPYC).", "r²SCAN single points at the full cutoff, on the fine mesh with a search for lower electronic states, and on the coarse mesh, in our DFT code, 6 runs (96 to 97 atoms): 30 to 42 s each on one H100.", "single points in PBEsol, RPBE, optB86b-vdW, in our DFT code, 2 runs (96 to 97 atoms): 12 to 29 s each on one H100.", "relaxations of a reference crystal or molecule in each functional, in our DFT code, 8 runs (1 to 8 atoms): 8 to 105 s each on 8 vCPUs (AMD EPYC).", "a search for forms and paths with the learned potential PET-OMat-S 1.0, which only proposes structures (97 atoms): 1,344 s on 8 vCPUs (AMD EPYC).", "a stretch of the search for the lowest path, which is many r²SCAN relaxations and elastic bands, in our DFT code (97 atoms): 225 s on one H100."]}